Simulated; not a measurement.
{"formula": "La5GdN6", "space_group": "P1", "property": "magnetic ground state among collinear orders", "method": {"name": "r²SCAN", "program": "dft", "known_error": "On compounds whose moments are Gd's in our tests, it told rightly whether a magnet has a net moment or is an antiferromagnet in 74 of 88, and gave a net moment to 14 of the 68 antiferromagnets. Its competing phases and elements may have used any of our builds. Put on one zero, their energies agreed within 0.13 meV per atom in nine of ten, but about one magnetic run in fifty ended in another state."}, "notes": ["The moments are spins alone, and a site's is that within a sphere whose radius is about 0.4 of its atom's shortest bond.", "A label such as N5 counts that element's sites, in the structure's order."], "caution": "Some of these results are doubtful; see the notes after them.", "values": {"magnetic_order": "ferromagnetic", "kind_of_order_is_decided_in_this_method": false, "net_moment_μB_per_formula_unit": 7.0, "magnetisation_T": 0.37, "site_moments_μB": {"Gd": 6.89, "N5": -0.03}, "list_of_orders": [{"order": "spins opposed in half of the Gd–Gd pairs at 6.38 Å, all at 6.46 Å and all at 6.51 Å", "energy_meV_per_magnetic_atom": -0.1}, {"order": "spins opposed in half of the Gd–Gd pairs at 6.38 Å, none at 6.46 Å and all at 6.51 Å", "energy_meV_per_magnetic_atom": 0.0}, {"order": "spins opposed in half of the Gd–Gd pairs at 6.38 Å, all at 6.46 Å and none at 6.51 Å", "energy_meV_per_magnetic_atom": 0.0}, {"order": "spins opposed in all of the Gd–Gd pairs at 6.38 Å, none at 6.46 Å and all at 6.51 Å", "energy_meV_per_magnetic_atom": 0.0}, {"order": "parallel spins", "energy_meV_per_magnetic_atom": 0}]}, "structure": {"cell": {"a": 6.463, "b": 6.374, "c": 6.378, "alpha": 72.17, "beta": 60.88, "gamma": 80.92}, "sites": [["La", "1a", 0, 0, 0], ["La", "1a", 0.0056, 0.4977, 0.4978], ["La", "1a", 0.3397, 0.4984, 0.8306], ["La", "1a", 0.3454, 0.0006, 0.3262], ["La", "1a", 0.6724, -0.0046, 0.6664], ["Gd", "1a", 0.6726, 0.4992, 0.1648], ["N", "1a", 0.3357, 0.2135, 0.6163], ["N", "1a", 0.3509, 0.7068, 0.118], ["N", "1a", 0.6671, 0.2253, 0.9511], ["N", "1a", 0.6674, 0.716, 0.4386], ["N", "1a", 0.9817, 0.7056, 0.8036], ["N", "1a", 0.9967, 0.2155, 0.2842]], "relaxed_in": "r²SCAN", "starting_structure": "a guess, made by putting other elements into another crystal's structure, and relaxing or resizing it with learned potentials"}, "ground_state": {"method": "r²SCAN", "program": "dft", "energy_above_hull_meV_per_atom": 16}, "notes_on_the_results": {"notes": ["By their coarse meshes of k-points, the list's energies can be several meV off.", "The lowest orders that were compared lie within 1 meV per magnetic atom of each other, so in this method the crystal would order only below about 10 K, if at all, unless other pairs of spins couple more strongly.", "The crystal's structure is within 0.1 Å of space group Cm.", "The magnetic order is undecided, since the lowest states are too close to rank with confidence. One of them has opposed spins and no net moment, and the values are for another.", "This is the lowest state found from eight collinear starts. The list's distances and energies, per Gd, are from rougher runs with fewer k-points, on the structure relaxed from parallel spins. With the two compared states relaxed and with the full k-points, the best other state lies within 0.1 meV per Gd of it. The list leaves out further states, from 0.0 up.", "At its size, the gap in r²SCAN is typically 20 to 40% too narrow, by our tests, and can be under half the real one."]}}